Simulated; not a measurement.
{"property": "how strain changes a point defect's energies", "host": "α-quartz", "formula": "SiO2", "defect": "C on a site of Si paired with P on a site of Si", "symbol": "C_Si–P_Si", "method": "Plane-wave PAW DFT, in a supercell of 144 sites with one k-point away from Γ, Gaussian smearing of 0.01 eV and no symmetry, at 0 K and without vibrations, dispersion or spin–orbit coupling. Each charge starts from its own lowest site, structure and spin, which a search of many sites, rebonded shapes and random moves had found in r²SCAN and HSE06, without strain and with an older build. HSE06 relaxed the atoms to 0.005 eV/Å without strain, and to 0.01 at each strain of the series. DD-r²SCAN and r²SCAN each moved the atoms again, without strain. Each method has its own lattice and elastic constants, and its cutoff's middle is 510 eV in HSE06, 570 eV in DD-r²SCAN and 570 eV in r²SCAN. DD-r²SCAN is a dielectric-dependent global hybrid on r²SCAN, whose 41.7% of exact exchange is the inverse of r²SCAN's optical permittivity. G₀W₀ gives only the slope of the host's gap, on r²SCAN's orbitals and lattice and among 4×4×2 k-points, and warned that its gap or screening isn't converged. Each relaxed cell was searched for lower electronic states. A strained one starts from the unstrained structure and magnetic order, so another form may come lower under strain. Dipoles come from the stress less the perfect supercell's, averaged over the defect's own symmetry. Charged formation energies have Kumagai and Oba's correction, with r²SCAN's static permittivity and its slope in the strain. Their dipoles take the band edge's own slope, in place of the program's estimated offset.", "known_error": "Against measurements, and as a share of their mean size, HSE06 missed the volumes of 12 dopants in Si, Ge, GaAs and diamond by 20% on average, the pressure shifts of 16 levels in Si, Ge, GaAs and InP by 19%, and the traceless dipoles of 6 defects in Si and diamond by 26%, with every clear sign right. Most of those levels' shifts are largely the band's own. No other host was checked, and so no oxide or nitride.", "definitions": "Strain and stress are positive in tension. The conventional cell's a lies along x and its b in the plane of x and y, and tensors are listed as xx, yy, zz, yz, xz and xy. The elastic dipole is minus the formation energy's slope in the strain, with the atoms' chemical potentials fixed. The relaxation volume is that energy's slope in the pressure, where 1 Å³ is 6.24 meV/GPa. It's the crystal's change of volume at a fixed number of sites. An atom's listed neighbours are only its nearest, and may leave out bonds that are over about a tenth longer. A charged defect's values depend on where its electrons go, and have the Fermi level tied to the valence band's top unless they name the conduction band. Where a strain splits either edge, dipoles and slopes take its mean, while the series takes the highest valence state and the lowest conduction one. Under biaxial strain the crystal is a film on the named plane with a free face, and under uniaxial stress a bar along the named direction with free sides, both by linear elasticity. Slopes are for the printed orientation under each equivalent plane or direction. The series takes at each sign the one that lowers the energy most, as if the defect could turn. The values hold only for the printed form and its copies under the host's symmetry. Any form on an unlike site or along an unlike bond wasn't strained, though it can lie close in energy and have slopes of the other sign.", "notes": ["In this host relaxation volumes, and the slopes that follow from them, can depend on the supercell's size. In r²SCAN a larger supercell changed 5 of 14 tested states' relaxation volumes in this host by 12 to 26%.", "A charged state's volume from the pressure series' energies is rough in this host. A level that involves a strongly relaxed state can depend on the cell. ", "By the search it can also take the charge -1, at which it wasn't strained."], "host_crystal": {"space_group": "P3_221", "a_b_c_Å": {"HSE06": [4.982, 4.982, 5.467], "DD-r²SCAN": [4.904, 4.904, 5.392], "r²SCAN": [4.919, 4.919, 5.416]}, "volume_per_atom_Å3": {"HSE06": 13.06, "DD-r²SCAN": 12.48, "r²SCAN": 12.61}, "bulk_modulus_GPa": {"HSE06": 32, "DD-r²SCAN": 36, "r²SCAN": 38}, "elastic_constants_in_HSE06_GPa": {"C11": 87, "C12": -3, "C13": 7, "C14": 20, "C24": -20, "C33": 94, "C44": 55, "C56": 20, "C66": 45}, "band_gap_eV": {"HSE06": 7.7, "DD-r²SCAN": 10.63, "r²SCAN": 6.61}, "gap_under_pressure_meV_per_GPa": {"HSE06": 105.0, "DD-r²SCAN": 129.0, "r²SCAN": 93.1, "G₀W₀": 77.2}, "dipole_to_add_per_unit_charge_for_the_conduction_band_in_HSE06_eV": [3.5, 3.5, 3.0, 0.0, 0.0, 0.0]}, "states": [{"charge": 1, "net_spin_μB": 0, "structure_in_HSE06": {"point_group_within_0.1_Å": "1", "in_words": "One C has 3 O at 1.27 to 1.28 Å, and lies 0.69 Å from a site of Si, which in the perfect crystal has 4 neighbours at a mean 1.61 Å. One P has 4 O at 1.46 to 1.57 Å, and lies on a site of Si, which in the perfect crystal has 4 neighbours at a mean 1.61 Å. The host's other largest moves are O by 0.39 Å, O by 0.37 Å and O by 0.30 Å.", "nearest_atoms_Å": ["C -0.92 -1.20 1.16", "P 0.86 1.23 -1.16", "O -1.44 -1.90 0.24", "O 0.10 -1.57 1.84", "O -1.52 -0.12 1.47", "O 0.41 -0.02 -0.58", "O 0.97 2.40 -0.13", "O 2.27 1.12 -1.82", "O -0.09 1.80 -2.27", "O -1.99 2.46 1.58"]}, "Bader_charges_and_volumes_in_HSE06": "C +2.52 e and 2.4 Å³; P +3.91 e and 2.8 Å³; the perfect host's O -1.68 e and 18.2 Å³; the perfect host's Si +3.35 e and 2.7 Å³", "elastic_dipole_eV": {"HSE06": [-7.1, -4.9, -5.0, -4.6, -2.3, 2.2], "DD-r²SCAN": [-7.2, -5.8, -5.1, -4.7, -2.2, 1.4], "r²SCAN": [-6.5, -5.4, -4.5, -4.4, -2.3, 1.1]}, "relaxation_volume_Å3": {"HSE06": -28.7, "DD-r²SCAN": -27.1, "r²SCAN": -23.2}, "relaxation_volume_with_the_Fermi_level_at_the_conduction_band_Å3": {"HSE06": -11.8, "DD-r²SCAN": -6.5, "r²SCAN": -8.3}, "slopes_of_the_formation_energy": {"meV_per_%_of_biaxial_strain": {"(0 0 1)": {"HSE06": 113, "DD-r²SCAN": 121, "r²SCAN": 108}}, "meV_per_%_of_strain_under_uniaxial_stress": {"[1 0 0]": {"HSE06": 48, "DD-r²SCAN": 40, "r²SCAN": 36}, "[1 1 0]": {"HSE06": 30, "DD-r²SCAN": 35, "r²SCAN": 32}, "[0 1 0]": {"HSE06": 85, "DD-r²SCAN": 80, "r²SCAN": 67}}}}], "agreement_of_the_methods": "Each of the defect's volumes and slopes has 3 methods. Of the 6 that aren't close to zero, they agree on every sign, and their range is a median 20% of the largest size.", "series_in_HSE06": {"hydrostatic_pressure": {"volume_change_%": [-1.5, 0.0, 1.5], "pressure_GPa": [0.52, 0.0, -0.45], "band_gap_eV": [7.754, 7.702, 7.649], "charge_+1": {"change_in_formation_energy_meV": [-85, 0, 89], "the_same_at_the_conduction_band_meV": [-33, 0, 36], "mean_distance_from_C_to_its_3_nearest_O_Å": [1.275, 1.275, 1.276], "mean_distance_from_P_to_its_4_nearest_O_Å": [1.536, 1.536, 1.536]}}, "biaxial_strain_on_(0 0 1)": {"strain_%": [-2.0, -1.0, 0.0, 1.0, 2.0], "stress_GPa": [-1.82, -0.88, 0.0, 0.78, 1.53], "volume_change_per_unit_strain": 1.85, "band_gap_eV": [7.834, 7.768, 7.702, 7.633, 7.55], "rise_of_the_valence_top_beyond_its_mean_slope_meV": [-1, -1, 0, 4, 21], "charge_+1": {"change_in_formation_energy_meV": [-229, -113, 0, 113, 232], "the_same_at_the_conduction_band_meV": [-97, -48, 0, 44, 79], "mean_distance_from_C_to_its_3_nearest_O_Å": [1.275, 1.275, 1.275, 1.276, 1.276], "mean_distance_from_P_to_its_4_nearest_O_Å": [1.536, 1.536, 1.536, 1.535, 1.535]}}, "uniaxial_stress_along_[1 0 0]_unless_another_is_named": {"strain_%": [-1.0, 0.0, 1.0], "stress_GPa": [-0.8, 0.0, 0.8], "volume_change_per_unit_strain": 0.89, "band_gap_eV": [7.733, 7.702, 7.657], "rise_of_the_valence_top_beyond_its_mean_slope_meV": [0, 0, 13], "charge_+1": {"direction": ["[0 1 0]", null, "[1 1 0]"], "change_in_formation_energy_meV": [-82, 0, 36], "the_same_at_the_conduction_band_meV": [-51, 0, -10], "mean_distance_from_C_to_its_3_nearest_O_Å": [1.275, 1.275, 1.275], "mean_distance_from_P_to_its_4_nearest_O_Å": [1.536, 1.536, 1.536]}}}, "run_times": ["HSE06 relaxation and search for lower states of the perfect supercell, in the DFT code (144 atoms): 24 s on one H200.", "HSE06 relaxation and search for lower states, in the DFT code (144 atoms): 27 s on one H100.", "HSE06 relaxations and searches for lower states under strain of the perfect supercell, in the DFT code, 2 runs (144 atoms): 36 to 37 s each on one H100.", "HSE06 relaxations and searches for lower states under strain of the perfect supercell, in the DFT code, 2 runs (144 atoms): 38 to 68 s each on one H200.", "HSE06 relaxations and searches for lower states under strain, in the DFT code (144 atoms): 212 s on one H100.", "DD-r²SCAN relaxation and search for lower states of the perfect supercell, in the DFT code (144 atoms): 47 s on one H200.", "DD-r²SCAN relaxation and search for lower states, in the DFT code (144 atoms): 44 s on one H100.", "r²SCAN relaxation and search for lower states of the perfect supercell, in the DFT code (144 atoms): 97 s on 8 vCPUs (AMD EPYC).", "r²SCAN relaxation and search for lower states, in the DFT code (144 atoms): 362 s on 8 vCPUs (Intel Xeon)."]}